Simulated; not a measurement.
{"subject": "Segregation of S to the Σ9 (114)[1-10] symmetric tilt boundary of Mo (bcc)", "series": ["Guests at the Σ9 (114)[1-10] symmetric tilt boundary of Mo (bcc), in which the guest changes", "S at the grain boundaries of Mo (bcc), in which the boundary changes", "S at the Σ9 (114)[1-10] symmetric tilt boundary of bcc metals, in which the host changes"], "method": "Plane-wave PAW r²SCAN, at a cutoff of 450 eV, with no spin–orbit coupling, zero-point energy or entropy. The periodic cell has 144 sites and one guest for every 0.84 nm² of the boundary, 8.9 Å from its images. Its size is fixed, and its second boundary, whose atoms are held, is 13.6 Å away. The learned potential PET-MAD proposed forms at the boundary from 80 starts. r²SCAN relaxed 6 of those forms, mostly the likeliest to be lowest. The perfect crystal, in a cell of 128 sites, was searched likewise. The starts had the guest both on sites and in holes, and an atom that it replaces goes to the perfect crystal. A guest beside a vacancy wasn't tried, and a large one may lie lower there. Relaxations ran to 0.015 eV/Å, looser than the program's default, on 5 k-points with a Gaussian smearing of 0.25 eV. Each energy is a single point on 24 k-points, at a smearing of 0.15 eV, with a search for lower electronic states, extrapolated to no smearing. In those the program solves a few k-points and interpolates to the rest, which isn't its default, and the search's trials take a coarser mesh. The other cells' meshes are about as dense. The other methods are such single points on r²SCAN's lowest structures, scaled to their own volume of Mo: PBEsol (300 eV, lengths × 0.9932) and RPBE (300 eV, lengths × 1.008). Neighbours are an element's atoms up to 1.25 times as far as its nearest. A segregation energy is a form's energy less that of the guest's lowest form in the perfect crystal, so a negative one means that the boundary binds it. Whether the guest would dissolve or precipitate isn't tested.", "known_errors": "In our tests on 14 cases in metals, twice the area moved the lowest segregation energy by 0.04 eV on average (6% of the mean size, and at most 0.20 eV), and the change in the work of separation by 0.05 eV on average (5% of the mean size, and at most 0.39 eV). Harder searches on other potentials found a form over 0.05 eV lower, in the bulk or at the boundary, in none of 40 random cases, and on the faces in 1 of 40.", "lab_check": "This sort missed its lab check, of segregation energies in metals. Differences between guests' enthalpies in one metal were off by 0.43 eV, or 139% of their measured size. The median of three of our higher-energy boundaries stood for a polycrystal. Ours is the lowest site's energy at 0 K, while a measurement is made hot, and averages over many sites.", "clean_boundary": {"method": "r²SCAN", "crystal": "bcc", "sigma": 9, "disorientation_deg": 38.94, "energy_J_m2": 2.092, "excess_volume_A": 0.28, "work_of_separation_J_m2": 4.62, "roomiest_hole_radius_A": 2.16, "roomiest_hole_radius_in_the_bulk_A": 1.76, "repeat_in_coincidence_cells": 1, "found_by": "A search of 4,079 trials on interatomic potentials, ranked by the learned PET-MAD, varied the grains' slide, the boundary's number of atoms and its repeat, at the crystal's composition. r²SCAN relaxed the lowest candidates, and this is the lowest of those that ended soundly, or the simplest that ties with it."}, "in_the_perfect_crystal": [{"form": "in place of Mo", "r²SCAN": {"site_without_the_guest": {"neighbours": "14 Mo at a mean 2.91 Å", "Voronoi_volume_A3": 15.6}, "guest_to_neighbours_A": {"Mo": [2.56, 2.56, 2.59, 2.6, 2.84, 2.85, 2.88, 2.89, 2.96, 3.16, 3.19]}, "guest_Voronoi_volume_A3": 15.5, "largest_move_of_the_host_A": 0.04, "guest_Bader_charge_e": -1.05}}], "at_the_boundary": [{"form": "interstitial, on the plane", "such_places_per_nm2": 9.5, "r²SCAN": {"nearest_site_of_the_clean_cell_A": 1.57, "guest_to_neighbours_A": {"Mo": [2.35, 2.42, 2.43, 2.44, 2.45, 2.5, 2.63]}, "guest_Voronoi_volume_A3": 14.0, "largest_move_of_the_host_A": 0.82, "guest_Bader_charge_e": -1.17, "segregation_energy_eV": -2.85}}, {"form": "in place of Mo, on the plane (the tightest site)", "such_places_per_nm2": 4.75, "r²SCAN": {"site_without_the_guest": {"neighbours": "11 Mo at a mean 2.78 Å", "Voronoi_volume_A3": 15.1}, "guest_to_neighbours_A": {"Mo": [2.42, 2.45, 2.45, 2.61, 2.61, 2.61, 2.61, 2.9, 2.94]}, "guest_Voronoi_volume_A3": 13.8, "largest_move_of_the_host_A": 0.25, "guest_Bader_charge_e": -1.25, "segregation_energy_eV": -2.47}}, {"form": "interstitial, 1.1 Å from the plane", "such_places_per_nm2": 4.75, "r²SCAN": {"nearest_site_of_the_clean_cell_A": 1.22, "guest_to_neighbours_A": {"Mo": [2.35, 2.35, 2.39, 2.59, 2.59, 2.6, 2.6, 2.91]}, "guest_Voronoi_volume_A3": 13.8, "largest_move_of_the_host_A": 1.28, "guest_Bader_charge_e": -1.18, "segregation_energy_eV": -2.03}}, {"form": "interstitial, 1.5 Å from the plane", "such_places_per_nm2": 4.75, "r²SCAN": {"nearest_site_of_the_clean_cell_A": 1.18, "guest_to_neighbours_A": {"Mo": [2.22, 2.27, 2.42, 2.42, 2.49, 2.63, 2.76]}, "guest_Voronoi_volume_A3": 13.3, "largest_move_of_the_host_A": 1.04, "guest_Bader_charge_e": -1.2, "segregation_energy_eV": -1.74}}, {"form": "interstitial, 1.3 Å from the plane", "such_places_per_nm2": 4.75, "r²SCAN": {"nearest_site_of_the_clean_cell_A": 1.65, "guest_to_neighbours_A": {"Mo": [2.23, 2.29, 2.41, 2.41, 2.43, 2.6]}, "guest_Voronoi_volume_A3": 13.3, "largest_move_of_the_host_A": 0.59, "guest_Bader_charge_e": -1.19, "segregation_energy_eV": -1.68}}], "lowest_form": {"segregation_energy_eV": {"r²SCAN": -2.85, "PBEsol": -2.54, "RPBE": -2.55}, "agreement": "The methods agree on the sign. In r²SCAN, PBEsol and RPBE the boundary binds the guest. They span 0.31 eV, or 11% of the largest."}, "cohesion": {"method": "The cell is parted at the weakest cut that was found for the clean boundary (others may be as weak) by 13 Å of vacuum, with a dipole correction, and relaxed. The change in the work of separation is the guest's energy on the faces less that in its lowest form at the boundary (Rice and Wang's measure), so a positive one strengthens it and a negative one embrittles it. This is ideal brittle parting, with no plasticity, and it matters only as far as the guest gathers there. r²SCAN relaxed 3 of the potential's forms on the faces.", "lab_check": "This sort passed its lab check, of the sign of a guest's effect on cohesion in metals. Most of those measurements are loose, and the size of the change is unchecked.", "with_the_guest_in_its_lowest_form_on_or_just_under_either_face": {"form": "added, 1.1 Å beyond the outermost plane of a face", "r²SCAN": {"guest_to_neighbours_A": {"Mo": [2.47, 2.47, 2.5, 2.58]}, "largest_move_of_the_host_A": 0.11, "guest_Bader_charge_e": -1.01, "change_in_work_function_eV": 0.19, "segregation_energy_eV": -4.98}, "change_in_work_of_separation_eV_per_guest": {"r²SCAN": -2.14, "PBEsol": -1.86, "RPBE": -2.06}, "at_this_coverage": {"r²SCAN": {"J_m2": -0.41, "percent_of_the_clean_work": -8.8}}, "agreement": "The methods agree on the sign. In r²SCAN, PBEsol and RPBE it lowers the work of separation of the boundary. They span 0.28 eV, or 13% of the largest."}, "with_the_guest_left_where_that_cut_finds_it": {"form": "added, 0.7 Å beyond the outermost plane of a face", "r²SCAN": {"guest_to_neighbours_A": {"Mo": [2.55, 2.57, 2.57, 2.6, 2.91]}, "largest_move_of_the_host_A": 0.16, "guest_Bader_charge_e": -1.03, "change_in_work_function_eV": 0.03, "segregation_energy_eV": -4.44}, "change_in_work_of_separation_eV_per_guest": {"r²SCAN": -1.59, "PBEsol": -1.41, "RPBE": -1.5}, "at_this_coverage": {"r²SCAN": {"J_m2": -0.3, "percent_of_the_clean_work": -6.5}}, "agreement": "The methods agree on the sign. In r²SCAN, PBEsol and RPBE it lowers the work of this parting, which isn't the easiest. They span 0.18 eV, or 11% of the largest."}}, "structure": {"about": "The lowest form at the boundary, relaxed in r²SCAN, in Å, from the guest outwards. The boundary is normal to z.", "cell": [[8.912, 0.0, 0.0], [0.0, 9.452, 0.0], [0.0, 0.0, 27.294]], "atoms": "S 0.00 0.00 0.00; Mo 2.31 0.40 0.00; Mo -0.80 -1.78 -1.43; Mo -0.80 -1.80 1.43; Mo -0.75 0.85 2.16; Mo -0.73 0.89 -2.16; Mo -0.69 2.41 0.01; Mo 1.46 -2.18 -0.01; Mo -3.26 0.34 0.04; Mo 1.53 -1.16 -2.80; Mo 1.52 -1.21 2.80; Mo 1.52 3.03 1.40; Mo 1.53 3.09 -1.37; Mo -2.98 -2.29 -0.02; Mo 1.52 1.39 3.51; Mo 1.53 1.46 -3.49; Mo -2.96 -1.17 -2.81; Mo -2.97 -1.22 2.81; Mo 3.75 -1.72 -1.40; Mo 3.74 -1.75 1.40; Mo -0.71 -0.64 -4.29; Mo -2.90 3.02 1.39; Mo -0.72 -0.71 4.30; Mo 3.80 0.88 2.10; Mo -2.88 3.07 -1.38; Mo 3.81 0.92 -2.10; Mo -0.72 -4.39 0.14; Mo -0.70 3.51 2.80; Mo 1.51 -3.83 -1.99; Mo -0.69 3.58 -2.77; Mo 3.80 2.58 -0.01; Mo 1.50 -3.89 1.97; Mo -2.94 1.39 3.51; Mo -2.93 1.46 -3.50; Mo -0.71 -3.31 -3.51; Mo -0.72 -3.37 3.50; Mo -2.94 -3.86 -2.06; Mo -2.94 -3.91 2.04; Mo -0.71 1.92 5.02; Mo -0.71 2.00 -5.00; Mo 3.70 -4.28 0.23; Mo 3.75 -0.63 -4.28; Mo 3.74 -0.70 4.30; Mo 3.74 3.52 2.79; Mo 1.52 -2.74 -4.97; Mo 3.75 3.58 -2.77; Mo 1.51 -2.81 4.97; Mo 1.52 -0.10 -5.75; Mo 1.51 -0.18 5.75; Mo 1.51 4.04 4.28; Mo 3.74 -3.29 -3.50; Mo 1.52 4.11 -4.27; Mo 3.73 -3.35 3.49; Mo -2.94 -2.74 -4.99; Mo -2.95 -2.82 4.99; Mo -2.94 -0.11 -5.76; Mo -2.94 -0.19 5.75; Mo 3.74 1.92 5.02; Mo 3.74 2.00 -5.00; Mo -2.94 4.04 4.28; Mo -2.93 4.10 -4.27; Mo -0.71 -2.22 -6.45; Mo -0.71 -2.30 6.46; Mo 1.52 2.43 6.46; Mo 1.52 2.51 -6.45; Mo -0.71 0.43 -7.24; Mo -0.71 0.35 7.26; Mo -0.71 4.54 5.75; Mo -0.70 4.62 -5.74; Mo -2.95 2.43 6.46; Mo -2.94 2.51 -6.45; Mo 3.74 -2.22 -6.45; Mo 3.74 -2.30 6.46; Mo 3.75 0.43 -7.24; Mo 3.74 0.34 7.26; Mo 3.74 4.54 5.74; Mo 1.52 -1.68 -7.94; Mo 3.74 4.62 -5.74; Mo 1.51 -1.77 7.95; Mo -0.71 2.96 7.96; Mo -0.71 3.04 -7.95; Mo 1.52 -4.30 -7.24; Mo 1.52 -4.38 7.25; Mo -2.93 -1.68 -7.95; Mo -2.94 -1.77 7.95; Mo 1.52 0.85 8.71; Mo 1.52 0.95 -8.71; Mo -2.94 -4.30 -7.24; Mo -2.94 -4.38 7.25; Mo -2.94 0.85 8.71; Mo -2.94 0.95 -8.71; Mo 3.74 2.96 7.96; Mo 3.75 3.05 -7.95; Mo -0.71 -1.17 -9.41; Mo -0.71 -3.78 -8.71; Mo -0.71 -1.27 9.42; Mo -0.71 -3.87 8.70; Mo 1.52 3.46 9.42; Mo 1.52 3.55 -9.41; Mo 3.75 -1.17 -9.41; Mo 3.75 -3.78 -8.71; Mo 3.74 -1.27 9.42; Mo 3.74 -3.87 8.70; Mo -0.71 1.39 10.21; Mo -0.71 1.49 -10.20; Mo -2.94 3.46 9.42; Mo -2.94 3.55 -9.41; Mo 1.52 -3.24 -10.20; Mo 1.52 -3.33 10.21; Mo 3.74 1.39 10.21; Mo 3.75 1.49 -10.19; Mo 1.52 -0.64 -10.89; Mo 1.52 -0.73 10.91; Mo -2.94 -3.24 -10.20; Mo -2.94 -3.33 10.21; Mo -2.94 -0.64 -10.89; Mo -2.94 -0.73 10.92; Mo -0.71 3.99 10.92; Mo -0.71 4.09 -10.89; Mo 1.52 1.96 11.61; Mo 1.52 2.06 -11.66; Mo -0.71 -2.76 11.61; Mo -0.71 -2.67 -11.66; Mo -2.94 1.96 11.61; Mo -2.94 2.06 -11.66; Mo 3.74 3.99 10.92; Mo 3.75 4.09 -10.89; Mo -0.71 -0.10 -12.28; Mo -0.71 -0.21 12.29; Mo 3.74 -2.76 11.61; Mo 3.75 -2.67 -11.66; Mo 3.74 -0.10 -12.28; Mo 3.74 -0.21 12.29; Mo 1.52 4.51 12.29; Mo 1.52 4.63 -12.28; Mo -2.94 4.51 12.29; Mo -2.94 4.63 -12.28; Mo -0.71 2.50 -13.44; Mo 1.52 -2.22 -13.44; Mo 1.52 0.41 13.63; Mo -2.94 -2.22 -13.44; Mo -2.94 0.41 13.63; Mo 3.74 2.50 -13.44; Mo -0.71 -4.32 13.63; Mo 3.74 -4.32 13.63"}, "run_times": ["relaxations with the learned potential PET-MAD, which propose the guest's sites, 3 runs (128 to 144 atoms): 98 to 338 s each on 16 vCPUs (AMD EPYC).", "r²SCAN relaxation, 17 runs (128 to 145 atoms): 177 to 1,209 s each on 8 vCPUs (AMD EPYC).", "r²SCAN single point, with a search for lower electronic states, in the DFT code (128 atoms): 340 s on 16 vCPUs (AMD EPYC).", "r²SCAN single point, with a search for lower electronic states, in the DFT code, 8 runs (128 to 145 atoms): 34 to 89 s each on one H200.", "PBEsol stresses of the perfect crystal, for its lattice, in the DFT code (1 atoms): 5 s on 16 vCPUs (AMD EPYC).", "PBEsol single point, with a search for lower electronic states, in the DFT code, 4 runs (128 to 145 atoms): 21 to 37 s each on one H200.", "PBEsol single point, with a search for lower electronic states, in the DFT code, 2 runs (128 to 144 atoms): 144 to 545 s each on 16 vCPUs (AMD EPYC).", "RPBE stresses of the perfect crystal, for its lattice, in the DFT code (1 atoms): 4 s on 16 vCPUs (AMD EPYC).", "RPBE single point, with a search for lower electronic states, in the DFT code, 5 runs (128 to 145 atoms): 16 to 37 s each on one H200.", "RPBE single point, with a search for lower electronic states, in the DFT code, 2 runs (128 to 144 atoms): 100 to 686 s each on 16 vCPUs (AMD EPYC).", "PBEsol single point, with a search for lower electronic states, in the DFT code (144 atoms): 27 s on one H100.", "r²SCAN relaxation, 3 runs (144 atoms): 18 to 22 s each on one H200.", "r²SCAN relaxation, 2 runs (145 atoms): 22 to 32 s each on one H100.", "r²SCAN single point, with a search for lower electronic states, in the DFT code, 2 runs (144 to 145 atoms): 96 to 109 s each on one H100."]}